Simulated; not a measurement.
{"title": "Ordered monolayers of R–COOH (R = phenyl) on bare MgO(100)", "method": "Plane-wave PAW DFT in VASP 6.6.1, at 0 K with no vibrations. rev-vdW-DF2 relaxed the structures, and r²SCAN+rVV10, optB88-vdW and BEEF-vdW are single points on those. The three vdW-DFs use VASP's recommended PAW datasets at 500 eV, and r²SCAN+rVV10 harder ones at 600 eV. The single points have real-space projectors, a dipole correction and on a metal a finer mesh of k-points than the relaxations. Smearing is Gaussian, of 0.15 eV on a metal and otherwise 0.03, and energies are extrapolated to none. At each density, rigid molecules with extended chains were packed from random starts, the learned potential PET-MAD-S with D3 relaxed and varied the best of those, and DFT relaxed the lowest few. The free molecule is the lowest of up to four conformers, with its chain extended. A second search on the potential began from the lowest arrangements of the heads and their protons that it had found with ethyl tails.", "known_errors": "This kind of calculation missed our marks against measured monolayers, each of which was compared at its measured density, or else at the one with the lowest energy per molecule. For 33 layers the change of work function was off by 0.5 to 0.6 eV (69 to 87%, by the functional), mostly too negative, which is about as poor as guessing one value. Only 8 of those were measured from a clean face, and there rev-vdW-DF2 was off by 0.4 eV (56%). The tilts of 22 were off by 23° (109%), mostly too large. The thicknesses of 13 were off by 18%, and the densities of 18 by 19%, both mostly too small. The energies are unchecked. A second, harder search of 55 random layers found a packing over 0.1 eV lower for 3 of them, by up to 0.3 eV (16%). It moved their changes of work function, which depend strongly on the packing, by about 0.14 eV (12%) on average, and by up to 1.6 eV. Finer k-points moved 16 layers' energies by at most 0.02 eV (0.3% on average). The layer is a perfect crystal with at most three molecules in its cell, on a flat face. So small a cell can space the heads unevenly, which overstates a layer's crowding. A real layer has disordered chains, domains and pinholes, and may rebuild the face, as thiolates do on Cu, Ag and Au by binding adatoms. The search started from the stated form of the head, with acidic protons free to move, so another form may be lower. No barrier to forming the layer, or to its falling apart, was calculated. The energies leave out the entropy that a gas loses on binding, and any solvent, so they don't by themselves say which density forms. ", "face": {"name": "bare MgO(100)", "made": "The slab was cut from the bulk crystal, with 3 planes, of which the lowest is held. Its back is bare and relaxed. It keeps the lattice constants of r²SCAN+rVV10, and was relaxed again in each layer's own cell."}, "molecule": {"formula": "C₇H₆O₂", "smiles": "OC(=O)c1ccccc1", "R": "phenyl"}, "equation": "R–COOH → RCOO* + H*", "notation": "* marks what is on the face, and a negative energy is downhill from the clean face and the gas. The H* is on one of the face's anions. A tilt is from the face's normal, and the thickness runs from the clean face's highest atom to each molecule's highest, both other than H, and is averaged over the cell's molecules. The change of work function is that of the vacuum level over the face, against that under the slab. It leaves out band bending.", "layers": [{"molecules_per_nm²": 4.55, "area_per_molecule_Å²": 22.0, "molecules_in_the_cell": 2, "k_points": "2×4", "energy_of_the_equation_per_molecule_eV": {"rev-vdW-DF2": -1.73, "r²SCAN+rVV10": -1.99, "optB88-vdW": -1.99, "BEEF-vdW": -1.42}, "energy_per_area_in_rev-vdW-DF2_eV_per_nm²": -7.9, "change_of_work_function_eV": {"rev-vdW-DF2": 0.38, "r²SCAN+rVV10": 0.48, "optB88-vdW": 0.39, "BEEF-vdW": 0.5}, "tilt_of_each_tail_degrees": [11, 11], "thickness_Å": 6.9, "each_molecule's_bonds_to_the_face_Å": ["O–Mg 2.04, O–Mg 2.06", "O–Mg 2.04, O–Mg 2.06"], "packings_relaxed_with_the_potential": 417, "DFT's_other_packings_above_it_eV_per_molecule": [0.0, 0.03]}, {"molecules_per_nm²": 3.79, "area_per_molecule_Å²": 26.4, "molecules_in_the_cell": 2, "k_points": "3×2", "energy_of_the_equation_per_molecule_eV": {"rev-vdW-DF2": -1.79, "r²SCAN+rVV10": -2.05, "optB88-vdW": -2.03, "BEEF-vdW": -1.6}, "energy_per_area_in_rev-vdW-DF2_eV_per_nm²": -6.8, "change_of_work_function_eV": {"rev-vdW-DF2": 0.31, "r²SCAN+rVV10": 0.39, "optB88-vdW": 0.31, "BEEF-vdW": 0.42}, "tilt_of_each_tail_degrees": [5, 21], "thickness_Å": 6.8, "each_molecule's_bonds_to_the_face_Å": ["O–Mg 2.06, O–Mg 2.06", "O–Mg 2.05, O–Mg 2.08"], "packings_relaxed_with_the_potential": 440, "DFT's_other_packings_above_it_eV_per_molecule": [0.07, 0.07]}, {"molecules_per_nm²": 3.25, "area_per_molecule_Å²": 30.8, "molecules_in_the_cell": 2, "k_points": "2×3", "energy_of_the_equation_per_molecule_eV": {"rev-vdW-DF2": -1.68, "r²SCAN+rVV10": -1.95, "optB88-vdW": -1.92, "BEEF-vdW": -1.41}, "energy_per_area_in_rev-vdW-DF2_eV_per_nm²": -5.5, "change_of_work_function_eV": {"rev-vdW-DF2": 0.45, "r²SCAN+rVV10": 0.52, "optB88-vdW": 0.45, "BEEF-vdW": 0.55}, "tilt_of_each_tail_degrees": [25, 57], "thickness_Å": 5.8, "each_molecule's_bonds_to_the_face_Å": ["O–Mg 2.09, O–Mg 2.12", "O–Mg 2.08, O–Mg 2.09"], "packings_relaxed_with_the_potential": 371, "DFT's_other_packings_above_it_eV_per_molecule": [0.02, 0.03]}], "between_the_densities": {"molecules_per_nm²_with_the_lowest_energy_per_molecule": {"rev-vdW-DF2": 3.79, "r²SCAN+rVV10": 3.79, "optB88-vdW": 3.79, "BEEF-vdW": 3.79}, "one_density_is_within_0.05_eV_of_the_lowest_in_every_method": true, "energy_of_each_added_molecule_eV": {"from 3.25 to 3.79 per nm²": {"rev-vdW-DF2": -2.4, "r²SCAN+rVV10": -2.7, "optB88-vdW": -2.7, "BEEF-vdW": -2.7}, "from 3.79 to 4.55 per nm²": {"rev-vdW-DF2": -1.4, "r²SCAN+rVV10": -1.7, "optB88-vdW": -1.8, "BEEF-vdW": -0.6}}, "note": "An added molecule's energy is a small difference between two layers, which magnifies their errors several times."}, "structure_of_one_layer": {"molecules_per_nm²": 4.55, "cell_Å": [[-8.899, 5.933, 0.0], [-2.966, -2.966, 0.0], [0.0, 0.0, 30.0]], "atoms_Å": ["Mg -8.92 2.96 1.04 held", "O -7.43 4.44 1.00 held", "Mg -7.43 4.42 3.11", "O -8.95 2.98 3.21", "Mg -8.82 2.83 5.32", "O -7.52 4.44 5.37", "Mg -5.95 -0.01 1.04 held", "O -4.47 1.48 1.00 held", "Mg -4.47 1.48 3.15", "O -5.95 -0.00 3.10", "Mg -5.95 -0.00 5.21", "O -4.46 1.48 5.23", "Mg -5.95 2.96 1.04 held", "O -7.43 1.48 1.00 held", "Mg -7.42 1.47 3.16", "O -5.97 2.99 3.14", "Mg -5.84 2.87 5.47", "O -7.38 1.46 5.20", "Mg -2.98 -0.01 1.04 held", "O -4.47 -1.49 1.00 held", "Mg -4.48 -1.47 3.15", "O -2.95 -0.03 3.14", "Mg -3.08 0.10 5.47", "O -4.49 -1.43 5.19", "Mg -0.02 -0.01 1.04 held", "O -1.50 -1.49 1.00 held", "Mg -1.52 -1.48 3.11", "O -0.00 -0.04 3.21", "Mg -0.15 0.09 5.33", "O -1.50 -1.58 5.37", "O -6.02 5.62 7.35", "C -5.78 4.53 8.00", "O -5.86 3.37 7.47", "C -5.46 4.65 9.45", "C -5.15 3.51 10.20", "C -4.92 3.63 11.57", "C -4.99 4.88 12.19", "C -5.28 6.02 11.44", "C -5.51 5.91 10.07", "H -5.14 2.54 9.71", "H -4.71 2.75 12.17", "H -4.81 4.97 13.27", "H -5.32 7.01 11.91", "H -5.73 6.79 9.46", "O -2.59 0.08 7.46", "C -1.43 0.16 7.99", "O -0.34 -0.08 7.35", "C -1.33 0.50 9.44", "C -2.48 0.80 10.18", "C -2.38 1.03 11.55", "C -1.14 0.97 12.19", "C 0.01 0.69 11.45", "C -0.08 0.46 10.08", "H -3.45 0.81 9.67", "H -3.28 1.23 12.13", "H -1.07 1.15 13.26", "H 0.99 0.66 11.93", "H 0.81 0.24 9.48", "H -7.45 4.50 6.36", "H -1.44 -1.50 6.36"]}, "run_times": ["rev-vdW-DF2 relaxation of a molecule in VASP, with the learned potential PET-MAD-S choosing the steps (15 atoms): 346 s on 32 vCPUs (AMD EPYC).", "single points of a molecule in VASP, in rev-vdW-DF2, optB88-vdW, BEEF-vdW (15 atoms): 244 s on 32 vCPUs (AMD EPYC).", "single points of a molecule in VASP, in r²SCAN+rVV10 (15 atoms): 182 s on 32 vCPUs (AMD EPYC).", "search over packings with the learned potential PET-MAD-S and D3, 18 runs (52 to 72 atoms): 272 to 766 s each on 32 vCPUs (AMD EPYC, Intel Xeon).", "rev-vdW-DF2 relaxation in VASP, with the learned potential PET-MAD-S choosing the steps, 9 runs (60 to 72 atoms): 173 to 467 s each on 32 vCPUs (AMD EPYC, Intel Xeon).", "rev-vdW-DF2 relaxation in VASP, with the learned potential PET-MAD-S choosing the steps, 9 runs (30 to 42 atoms): 182 to 811 s each on 16 vCPUs (AMD EPYC).", "single points in VASP, in rev-vdW-DF2, optB88-vdW, BEEF-vdW, 3 runs (60 to 72 atoms): 196 to 401 s each on 32 vCPUs (AMD EPYC).", "single points in VASP, in r²SCAN+rVV10, 6 runs (30 to 72 atoms): 225 to 410 s each on 32 vCPUs (AMD EPYC).", "single points in VASP, in rev-vdW-DF2, with spin, 3 runs (60 to 72 atoms): 205 to 461 s each on 32 vCPUs (AMD EPYC).", "single points in VASP, in rev-vdW-DF2, optB88-vdW, BEEF-vdW, 3 runs (30 to 42 atoms): 501 to 1,136 s each on 16 vCPUs (AMD EPYC, Intel Xeon)."]}